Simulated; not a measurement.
{"material": "P3₁21 GeO₂(10-10) on Fm-3m Li₂O(111)", "family": "junctions of semiconductors and insulators", "design": {"substrate": "Li2O", "film": "GeO2 P3_121", "fit": 1}, "method": "One abrupt interface between two stoichiometric slabs in vacuum, at 0 K, with the film strained to the substrate. Indices are on the axes of each space group's standard setting. Each crystal was relaxed beforehand in r²SCAN+rVV10 in VASP. The learned potential PET-MAD ranked its faces and endings, and with D3 chose the arrangement, and but for magnetic metals and some other magnets set the film's thinning and inner displacements and each slab's far face, which DFT holds as they are. r²SCAN+rVV10 in our DFT code (PAW, 480 eV, dipole correction) relaxed up to 6 Å on each side of the interface, and the same atoms of each slab alone, for up to three pairs of endings. The values are those of the pair with the highest work of separation less the cost of its two cuts, which is the potential's less what the bare slabs gain in DFT. That pair's bare film is then compared, by its shape, with a table, made once beforehand, of the substrates that this library's calculations relaxed for the same cut of its face. Here the most like of them lies clearly above the lowest in a cell that tiles this one, of those with no more paired anions. So the film is also started from that lowest slab, strained to fit, and relaxed and run in the same way as the search's. It ends 0.52 J/m² lower, so the work of separation, the film's bare levels and the dipole are that film's. The field that carries the film's band edges to the interface in the joined cell is still fitted with the search's own film. Band edges are those of the unstrained bulk crystals in HSE06, plus any spin–orbit shift, lined up by the atoms' potentials in each slab's middle, and followed to the interface along any field there. The spin–orbit shifts of GeO₂ are from r²SCAN in VASP.", "check_against_measurements": {"summary": "The valence offsets were compared with published measurements on 103 pairs, whatever face was measured, and the conduction offsets on 40, many of them derived from measured gaps. They were 0.91 and 0.93 eV off (root mean square). Half of the valence offsets were within 0.38 eV, but 19 missed by over 1 eV, and the worst by 3.9 eV. Sorted afterwards, those with a face that is said to be made neutral by a partly filled plane, or with a warning of a field, did no better than predicting no change, and those with a gap of over 6 eV were about 1.2 eV off. The work and the dipole are unchecked. About a fifth of the library was added after this comparison: most of its magnets, ordered alloys and semimetals, every crystal of over 24 atoms, and those with Pr, Nd or a noble gas.", "properties": {"valence offset": {"bar": "missed, with a mean error in a change of 0.92 eV, against a bar of 0.35 and 1.76 for predicting no change", "least_change_taken_as_resolved": "0.95 eV"}, "conduction offset": {"bar": "missed, with a mean error in a change of 0.70 eV, against a bar of 0.35 and 1.42 for predicting no change", "least_change_taken_as_resolved": "0.95 eV"}}}, "known_limit": "Our DFT code often warns that a k-mesh, which is shifted off Γ, lacks the crystal's symmetry. For 107 bulk crystals with that warning, the HSE06 gaps were within 0.1 eV of VASP's. Its effect on the slabs is untested.", "warnings": ["Nothing tests how far the two crystals would react in time, or whether this interface could be grown. Other faces, endings or oxygen contents can give very different values."], "caution": "Some of these results are doubtful; see the notes after them.", "substrate": {"formula": "Li2O", "space_group": "Fm-3m", "lattice_lengths_A": [4.565, 4.565, 4.565], "face": "(111)", "cells_in_the_ending": 1, "outer_planes_before_relaxing": "Li, O at 0.7 Å, Li at 1.3 Å, Li at 2.6 Å", "on_the_relaxed_bare_face": "each element's outermost atom lies at a depth of 0.0 Å for Li and 0.6 Å for O", "hse06_gap_eV": 6.67, "r2scan_rvv10_gap_without_spin_orbit_coupling_eV": 5.72, "spin_orbit_coupling_included": false, "bare_ionisation_energy_eV": 4.97, "bare_electron_affinity_eV": -1.69}, "film": {"formula": "GeO2", "space_group": "P3_121", "lattice_lengths_A": [4.927, 4.927, 5.651], "face": "(10-10)", "cells_in_the_ending": 1, "outer_planes_before_relaxing": "O, GeO at 0.5 Å, GeO at 1.2 Å, O at 1.6 Å", "on_the_relaxed_bare_face": "each element's outermost atom lies at a depth of 0.0 Å for O and 0.6 Å for Ge", "note": "The lattice lengths are the unstrained crystal's, and the bare levels the strained film's.", "hse06_gap_eV": 5.43, "r2scan_rvv10_gap_without_spin_orbit_coupling_eV": 4.14, "spin_orbit_coupling_included": true, "bare_ionisation_energy_eV": 9.75, "bare_electron_affinity_eV": 4.32}, "fit": "2 cells of GeO₂(10-10) on 6 of Li₂O(111), with [0001] along [1-21], in 54.1 Å² and 216 atoms; the film is strained by −1.1% and −1.7% in the plane and +1.3% along its normal", "values": {"valence_offset_eV": -1.87, "conduction_offset_eV": -3.11, "work_of_separation_J_per_m2": 1.21, "shortest_distance_across_A": 1.71, "interface_dipole_eV": 2.9, "alignment": "staggered (type II), with the lower conduction edge in GeO₂ and the higher valence edge in Li₂O"}, "standard_errors": {}, "definitions": {"valence_offset_eV": "The film's valence edge less the substrate's.", "conduction_offset_eV": "The film's conduction edge less the substrate's.", "work_of_separation_J_per_m2": "The energy to part the interface into two relaxed slabs, with the film still strained.", "shortest_distance_across_A": "The shortest distance between an atom of the substrate and one of the film.", "interface_dipole_eV": "How far joining raises the film's levels against the substrate's, from where a common vacuum level puts them."}, "search": ["the learned potential PET-MAD, with D3's dispersion, relaxed 32 placings of 2 pairs of endings, and has a work of separation of 1.77 J/m² for this one, against its own bare slabs", "Li₂O ends, before relaxing and in one cell of its face, in Li, O at 0.7 Å, Li at 1.3 Å, Li at 2.6 Å", "GeO₂ ends, before relaxing and in one cell of its face, in O, GeO at 0.5 Å, GeO at 1.2 Å, O at 1.6 Å", "GeO₂ is chiral, and the search may have laid it in either hand"], "other_endings": ["with GeO₂ ending in O, Ge at 0.4 Å, O at 0.7 Å, O at 1.7 Å, the search's own cells rank 1.03 J/m² behind in the same DFT, and that pair was taken no further"], "bonding": "shortest distance across 1.71 Å (Ge–O, the film's atom first); contacts within 1.17 times their covalent radii and 0.7 Å of both atoms' shortest: Ge–O 3.7 per nm² at 1.71–1.73 Å, O–Li 18.5 per nm² at 1.87–2.16 Å, Ge–Li 1.8 per nm² at 2.66 Å", "structure": {"cell_A": [[0.0, 5.591, 0.0], [-9.683, 0.0, 0.0], [0.0, 0.0, 53.76]], "symbols": "Li O Li Li O Li Li O Li Li O Li Li O Li Li O Li Li O Li Li O Li Li O Li Li O Li Li O Li Li O Li Li O Li Li O Li Li O Li Li O Li Li O Li Li O Li Li O Li Li O Li Li O Li Li O Li Li O Li Li O Li Li O Li Li O Li Li O Li Li O Li Li O Li Li O Li Li O Li Li O Li Li O Li Li O Li Li O Li Li O Li Li O Li Li O Li Li O Li Li O Li Li O Li Li O Li O Ge O O O Ge Ge O O O Ge O O O Ge Ge O O O Ge O O O Ge Ge O O O Ge O O O Ge Ge O O O Ge O O O Ge Ge O O O Ge O O O Ge Ge O O O Ge O O O Ge Ge O O O Ge O O O Ge Ge O O O Ge O O O Ge Ge O O O Ge O O O Ge Ge O O", "substrate_atoms": 126, "positions_from_the_learned_potential_A": [[-6.45, 1.86, 6.61], [-8.07, 2.79, 7.24], [-4.84, 0.93, 7.9], [-8.07, 2.79, 9.21], [-4.84, 0.93, 9.87], [-6.45, 1.86, 10.51], [-4.84, 0.93, 11.82], [-6.46, 1.86, 12.48], [-8.07, 2.8, 13.14], [-6.46, 1.86, 14.45], [-8.07, 2.8, 15.11], [-4.84, 0.93, 15.77], [-8.07, 2.8, 17.09], [-4.84, 0.93, 17.75], [-6.46, 1.86, 18.41], [-4.82, 0.95, 19.73], [-6.49, 1.87, 20.39], [-8.14, 2.74, 20.79], [-6.3, 1.82, 22.35], [-6.57, 0.06, 22.96], [-5.26, 0.79, 24.12], [-8.07, 4.66, 6.61], [-9.68, 5.59, 7.24], [-6.45, 3.73, 7.9], [-9.68, 5.59, 9.21], [-6.45, 3.73, 9.87], [-8.07, 4.66, 10.51], [-6.46, 3.73, 11.82], [-8.07, 4.66, 12.48], [0.0, 5.59, 13.14], [-8.07, 4.66, 14.45], [0.0, 5.59, 15.11], [-6.46, 3.73, 15.77], [0.0, 5.59, 17.09], [-6.46, 3.73, 17.75], [-8.07, 4.66, 18.41], [-6.4, 3.72, 19.75], [-8.05, 4.61, 20.38], [-0.01, 0.15, 21.18], [-8.05, 4.69, 22.34], [-7.92, 2.78, 24.5], [-6.19, 3.94, 24.11], [-3.23, 1.86, 6.61], [-4.84, 2.79, 7.24], [-1.61, 0.93, 7.9], [-4.84, 2.79, 9.21], [-1.61, 0.93, 9.87], [-3.23, 1.86, 10.51], [-1.61, 0.93, 11.82], [-3.23, 1.86, 12.48], [-4.84, 2.8, 13.14], [-3.23, 1.86, 14.45], [-4.84, 2.8, 15.11], [-1.61, 0.93, 15.77], [-4.84, 2.8, 17.09], [-1.61, 0.93, 17.75], [-3.23, 1.86, 18.41], [-1.61, 0.88, 19.69], [-3.2, 1.89, 20.33], [-4.73, 2.82, 21.11], [-3.45, 1.79, 23.06], [-3.16, 5.53, 23.03], [-2.76, 4.9, 25.85], [-4.84, 4.66, 6.61], [-6.45, 5.59, 7.24], [-3.22, 3.73, 7.9], [-6.46, 5.59, 9.21], [-3.22, 3.73, 9.87], [-4.84, 4.66, 10.51], [-3.23, 3.73, 11.82], [-4.84, 4.66, 12.48], [-6.46, 5.59, 13.14], [-4.84, 4.66, 14.45], [-6.46, 5.59, 15.11], [-3.23, 3.73, 15.77], [-6.46, 5.59, 17.09], [-3.23, 3.73, 17.75], [-4.84, 4.66, 18.41], [-3.24, 3.77, 19.74], [-4.84, 4.7, 20.36], [-6.48, 0.01, 21.01], [-4.9, 4.73, 22.32], [-4.99, 2.91, 22.96], [-3.78, 3.93, 24.0], [-9.68, 1.86, 6.61], [-1.61, 2.79, 7.24], [-8.06, 0.93, 7.9], [-1.61, 2.79, 9.21], [-8.06, 0.93, 9.87], [-9.68, 1.86, 10.51], [-8.07, 0.93, 11.82], [-0.0, 1.86, 12.48], [-1.61, 2.8, 13.14], [-0.0, 1.86, 14.45], [-1.61, 2.8, 15.11], [-8.07, 0.93, 15.77], [-1.61, 2.8, 17.09], [-8.07, 0.93, 17.75], [-0.0, 1.86, 18.41], [-8.1, 0.87, 19.7], [-0.0, 1.87, 20.29], [-1.59, 2.71, 20.86], [-1.41, 0.49, 23.98], [-9.65, 5.29, 22.99], [-8.24, 0.8, 23.74], [-1.61, 4.66, 6.61], [-3.23, 5.59, 7.24], [-9.68, 3.73, 7.9], [-3.23, 5.59, 9.21], [-9.68, 3.73, 9.87], [-1.61, 4.66, 10.51], [-0.0, 3.73, 11.82], [-1.61, 4.66, 12.48], [-3.23, 5.59, 13.14], [-1.61, 4.66, 14.45], [-3.23, 5.59, 15.11], [-0.0, 3.73, 15.77], [-3.23, 5.59, 17.09], [-0.0, 3.73, 17.75], [-1.61, 4.66, 18.41], [-0.02, 3.8, 19.73], [-1.62, 4.64, 20.4], [-3.22, 0.11, 21.13], [-1.63, 4.7, 22.34], [-2.55, 2.59, 24.58], [-9.54, 3.99, 24.42], [-1.03, 2.69, 47.15], [-6.31, 3.71, 45.97], [-0.76, 5.25, 45.62], [-7.58, 3.46, 44.78], [-8.18, 0.66, 44.23], [-0.17, 0.22, 44.08], [-7.45, 2.12, 43.64], [-0.91, 1.71, 43.54], [-0.39, 4.5, 42.94], [-8.0, 2.65, 42.08], [-9.0, 4.03, 41.65], [-7.98, 5.4, 41.28], [-0.28, 3.55, 40.29], [-0.88, 0.76, 39.96], [-7.37, 0.27, 39.72], [-0.11, 2.16, 39.25], [-8.14, 1.66, 39.0], [-7.55, 4.47, 38.67], [-0.71, 2.62, 37.68], [-6.55, 4.01, 37.32], [-0.72, 5.4, 36.96], [-7.55, 3.55, 35.97], [-8.14, 0.76, 35.64], [-0.11, 0.27, 35.39], [-7.37, 2.16, 34.92], [-0.88, 1.66, 34.68], [-0.28, 4.47, 34.35], [-7.97, 2.62, 33.35], [-8.97, 4.01, 33.0], [-7.98, 5.4, 32.63], [-0.28, 3.55, 31.65], [-0.88, 0.76, 31.31], [-7.37, 0.27, 31.07], [-0.1, 2.15, 30.63], [-8.13, 1.67, 30.36], [-7.56, 4.5, 29.97], [-0.79, 2.59, 29.1], [-6.58, 3.98, 28.62], [-0.48, 5.31, 28.35], [-7.63, 3.44, 27.32], [-8.08, 0.61, 26.44], [-0.12, 0.35, 26.75], [-7.43, 2.23, 26.07], [-0.66, 2.01, 26.51], [-0.93, 5.03, 25.55], [-5.87, 2.69, 47.15], [-1.47, 3.71, 45.97], [-5.6, 5.25, 45.62], [-2.74, 3.46, 44.78], [-3.34, 0.66, 44.23], [-5.01, 0.22, 44.08], [-2.6, 2.12, 43.64], [-5.75, 1.71, 43.54], [-5.23, 4.5, 42.94], [-3.16, 2.65, 42.08], [-4.15, 4.03, 41.65], [-3.14, 5.4, 41.28], [-5.12, 3.55, 40.29], [-5.72, 0.76, 39.96], [-2.53, 0.27, 39.72], [-4.95, 2.16, 39.25], [-3.3, 1.66, 39.0], [-2.71, 4.47, 38.67], [-5.55, 2.62, 37.68], [-1.71, 4.01, 37.32], [-5.56, 5.4, 36.96], [-2.7, 3.55, 35.97], [-3.3, 0.76, 35.64], [-4.95, 0.27, 35.39], [-2.53, 2.16, 34.92], [-5.72, 1.66, 34.68], [-5.13, 4.47, 34.35], [-3.13, 2.62, 33.35], [-4.13, 4.01, 33.0], [-3.14, 5.4, 32.63], [-5.12, 3.55, 31.65], [-5.72, 0.76, 31.31], [-2.53, 0.27, 31.07], [-4.95, 2.16, 30.6], [-3.3, 1.68, 30.37], [-2.72, 4.54, 29.94], [-5.55, 2.63, 29.03], [-1.64, 4.04, 28.68], [-5.61, 5.38, 28.19], [-2.72, 3.65, 27.32], [-3.26, 0.88, 26.91], [-4.96, 0.35, 26.69], [-2.37, 2.28, 26.26], [-5.71, 1.78, 25.96], [-4.82, 4.82, 25.39]], "relaxed_positions_A": [[-6.45, 1.86, 6.61], [-8.07, 2.79, 7.24], [-4.84, 0.93, 7.9], [-8.07, 2.79, 9.21], [-4.84, 0.93, 9.87], [-6.45, 1.86, 10.51], [-4.84, 0.93, 11.82], [-6.46, 1.86, 12.48], [-8.07, 2.8, 13.14], [-6.46, 1.86, 14.45], [-8.07, 2.8, 15.11], [-4.84, 0.93, 15.77], [-8.07, 2.8, 17.09], [-4.84, 0.93, 17.75], [-6.46, 1.86, 18.41], [-4.83, 0.95, 19.74], [-6.49, 1.86, 20.4], [-8.14, 2.75, 20.8], [-6.31, 1.81, 22.35], [-6.57, 0.06, 23.01], [-5.28, 0.85, 24.16], [-8.07, 4.66, 6.61], [-9.68, 5.59, 7.24], [-6.45, 3.73, 7.9], [-9.68, 5.59, 9.21], [-6.45, 3.73, 9.87], [-8.07, 4.66, 10.51], [-6.46, 3.73, 11.82], [-8.07, 4.66, 12.48], [0.0, 5.59, 13.14], [-8.07, 4.66, 14.45], [0.0, 5.59, 15.11], [-6.46, 3.73, 15.77], [0.0, 5.59, 17.09], [-6.46, 3.73, 17.75], [-8.07, 4.66, 18.41], [-6.4, 3.72, 19.75], [-8.06, 4.62, 20.4], [-0.0, 0.16, 21.19], [-8.04, 4.7, 22.34], [-7.92, 2.76, 24.59], [-6.21, 3.94, 24.15], [-3.23, 1.86, 6.61], [-4.84, 2.79, 7.24], [-1.61, 0.93, 7.9], [-4.84, 2.79, 9.21], [-1.61, 0.93, 9.87], [-3.23, 1.86, 10.51], [-1.61, 0.93, 11.82], [-3.23, 1.86, 12.48], [-4.84, 2.8, 13.14], [-3.23, 1.86, 14.45], [-4.84, 2.8, 15.11], [-1.61, 0.93, 15.77], [-4.84, 2.8, 17.09], [-1.61, 0.93, 17.75], [-3.23, 1.86, 18.41], [-1.61, 0.88, 19.7], [-3.2, 1.88, 20.36], [-4.72, 2.81, 21.13], [-3.43, 1.76, 23.1], [-3.14, 5.5, 23.07], [-2.77, 4.87, 25.89], [-4.84, 4.66, 6.61], [-6.45, 5.59, 7.24], [-3.22, 3.73, 7.9], [-6.46, 5.59, 9.21], [-3.22, 3.73, 9.87], [-4.84, 4.66, 10.51], [-3.23, 3.73, 11.82], [-4.84, 4.66, 12.48], [-6.46, 5.59, 13.14], [-4.84, 4.66, 14.45], [-6.46, 5.59, 15.11], [-3.23, 3.73, 15.77], [-6.46, 5.59, 17.09], [-3.23, 3.73, 17.75], [-4.84, 4.66, 18.41], [-3.24, 3.78, 19.75], [-4.84, 4.7, 20.39], [-6.47, 0.01, 21.02], [-4.89, 4.73, 22.35], [-5.0, 2.87, 23.01], [-3.8, 3.91, 24.05], [-9.68, 1.86, 6.61], [-1.61, 2.79, 7.24], [-8.06, 0.93, 7.9], [-1.61, 2.79, 9.21], [-8.06, 0.93, 9.87], [-9.68, 1.86, 10.51], [-8.07, 0.93, 11.82], [0.0, 1.86, 12.48], [-1.61, 2.8, 13.14], [0.0, 1.86, 14.45], [-1.61, 2.8, 15.11], [-8.07, 0.93, 15.77], [-1.61, 2.8, 17.09], [-8.07, 0.93, 17.75], [0.0, 1.86, 18.41], [-8.09, 0.87, 19.69], [-0.01, 1.87, 20.31], [-1.59, 2.71, 20.87], [-1.42, 0.45, 24.02], [-9.63, 5.29, 23.04], [-8.23, 0.8, 23.79], [-1.61, 4.66, 6.61], [-3.23, 5.59, 7.24], [-9.68, 3.73, 7.9], [-3.23, 5.59, 9.21], [-9.68, 3.73, 9.87], [-1.61, 4.66, 10.51], [0.0, 3.73, 11.82], [-1.61, 4.66, 12.48], [-3.23, 5.59, 13.14], [-1.61, 4.66, 14.45], [-3.23, 5.59, 15.11], [0.0, 3.73, 15.77], [-3.23, 5.59, 17.09], [0.0, 3.73, 17.75], [-1.61, 4.66, 18.41], [-0.02, 3.81, 19.73], [-1.61, 4.64, 20.42], [-3.22, 0.11, 21.14], [-1.61, 4.7, 22.34], [-2.6, 2.57, 24.66], [-9.53, 3.97, 24.46], [-1.02, 2.68, 47.19], [-6.3, 3.7, 46.01], [-0.74, 5.25, 45.66], [-7.57, 3.45, 44.82], [-8.17, 0.65, 44.27], [-0.16, 0.21, 44.12], [-7.43, 2.12, 43.68], [-0.89, 1.7, 43.58], [-0.38, 4.5, 42.98], [-7.99, 2.64, 42.12], [-8.98, 4.02, 41.69], [-7.97, 5.39, 41.32], [-0.27, 3.54, 40.34], [-0.87, 0.75, 40.0], [-7.36, 0.26, 39.76], [-0.1, 2.15, 39.29], [-8.13, 1.65, 39.04], [-7.53, 4.46, 38.71], [-0.7, 2.61, 37.72], [-6.54, 4.0, 37.36], [-0.71, 5.4, 37.0], [-7.53, 3.54, 36.01], [-8.13, 0.75, 35.68], [-0.1, 0.26, 35.43], [-7.36, 2.15, 34.96], [-0.87, 1.65, 34.72], [-0.27, 4.46, 34.39], [-7.96, 2.61, 33.4], [-8.96, 4.0, 33.04], [-7.97, 5.4, 32.68], [-0.27, 3.54, 31.69], [-0.87, 0.75, 31.36], [-7.36, 0.26, 31.11], [-0.09, 2.15, 30.66], [-8.12, 1.66, 30.4], [-7.55, 4.48, 30.03], [-0.78, 2.59, 29.14], [-6.58, 3.97, 28.67], [-0.51, 5.32, 28.42], [-7.66, 3.43, 27.4], [-8.09, 0.6, 26.55], [-0.13, 0.34, 26.81], [-7.44, 2.21, 26.15], [-0.67, 2.0, 26.56], [-0.93, 5.0, 25.62], [-5.86, 2.68, 47.19], [-1.45, 3.7, 46.01], [-5.58, 5.25, 45.66], [-2.73, 3.45, 44.82], [-3.32, 0.65, 44.27], [-5.0, 0.21, 44.12], [-2.59, 2.12, 43.68], [-5.74, 1.7, 43.58], [-5.22, 4.5, 42.98], [-3.15, 2.64, 42.12], [-4.14, 4.02, 41.69], [-3.13, 5.39, 41.32], [-5.11, 3.54, 40.34], [-5.71, 0.75, 40.0], [-2.52, 0.26, 39.76], [-4.94, 2.15, 39.29], [-3.29, 1.65, 39.04], [-2.69, 4.46, 38.71], [-5.54, 2.61, 37.72], [-1.7, 4.0, 37.36], [-5.55, 5.4, 37.0], [-2.69, 3.54, 36.01], [-3.29, 0.75, 35.68], [-4.94, 0.26, 35.43], [-2.52, 2.15, 34.96], [-5.71, 1.65, 34.72], [-5.11, 4.46, 34.39], [-3.12, 2.61, 33.4], [-4.12, 4.0, 33.04], [-3.13, 5.4, 32.68], [-5.11, 3.54, 31.69], [-5.71, 0.75, 31.36], [-2.52, 0.26, 31.11], [-4.94, 2.15, 30.64], [-3.29, 1.67, 30.42], [-2.72, 4.51, 30.01], [-5.54, 2.62, 29.07], [-1.65, 4.03, 28.73], [-5.61, 5.38, 28.27], [-2.74, 3.63, 27.39], [-3.26, 0.85, 26.99], [-4.96, 0.34, 26.75], [-2.39, 2.25, 26.32], [-5.71, 1.79, 26.06], [-4.84, 4.82, 25.44]], "largest_force_eV_per_A": 0.068}, "notes_on_the_results": {"warnings": ["The joined cell has rearranged, moving an atom of Li in Li₂O by 3.0 Å, and another search could end elsewhere.", "The crystals have begun to react or mix, and the values include that. These atoms have lost at least half of their shortest bonds to their own crystal, and are bonded to the other: 2 O of Li₂O (from Li to Ge) and 1 Li of Li₂O (from O to O).", "Alone, the slab of GeO₂ has rearranged, moving an atom of O by 2.1 Å. Its bare levels are that slab's, and the work is measured against it.", "The joined cell is the search's own, and wasn't started again from the lower bare film, so it may not be the lowest. A lower one would have a higher work, and could have another line-up and dipole.", "The comparison with measurements had each search's own bare slabs and joined cell, so it doesn't test a work that is found this way."]}, "run_times": ["structure search with the learned potential PET-MAD and D3 (216 atoms): 722 s on 16 vCPUs (AMD EPYC).", "r²SCAN+rVV10 potentials and edges of a bulk crystal in our DFT code, 2 runs (3 to 9 atoms): 4 s each on 16 vCPUs (AMD EPYC).", "HSE06 band edges of a bulk crystal in our DFT code, 2 runs (3 to 9 atoms): 4 to 9 s each on 16 vCPUs (AMD EPYC).", "r²SCAN+rVV10 relaxation of a slab in our DFT code, 5 runs (90 to 216 atoms): 35 to 794 s each on 16 vCPUs (AMD EPYC, Intel Xeon).", "r²SCAN+rVV10 single point of a slab in our DFT code, 5 runs (90 to 216 atoms): 14 to 173 s each on 16 vCPUs (AMD EPYC).", "r²SCAN+rVV10 relaxation of the film that starts from the table's slab in our DFT code (90 atoms): 115 s on 16 vCPUs (Intel Xeon).", "r²SCAN+rVV10 single point of the film that starts from the table's slab in our DFT code (90 atoms): 56 s on 16 vCPUs (Intel Xeon).", "HSE06 band edges of Li₂O, at listed points and over the zone, in our DFT code (3 atoms): 7 s on 16 vCPUs (AMD EPYC).", "HSE06 band edges of GeO₂, at listed points and over the zone, in our DFT code (9 atoms): 12 s on 16 vCPUs (Intel Xeon)."]}